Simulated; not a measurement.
{"reaction": "Ru(PhEt)(chd) + OH → Ru(cyclo[CH2CHCHCHCHCH])(PhEt) + H2O", "what": "Abstraction in the gas: OH takes H from C.", "abbreviations": {"PhEt": "ethylbenzene, C8H10", "chd": "1,3-cyclohexadiene, C6H8"}, "about": "One reaction of two uncharged molecules in the gas. The first is a precursor for atomic layer or chemical vapour deposition, a fragment of one or the product of its earlier exchanges, and the other a co-reactant, etchant, by-product or radical that it may meet. Such reactions run where doses overlap, and are only analogues of those on a surface. The reaction was listed by rule, so the same pair may react faster in another way, and its molecules may never have been made. Each is taken as a monomer, though some, such as BH3 and many of Al's, dimerise. Formulas show which atoms are joined, and no multiple bonds.", "method": {"program": "PySCF 2.15.1, in Gaussian basis sets with density fitting. Elements beyond Kr have scalar-relativistic core potentials, and lighter ones no relativity.", "search": "The learned potential OrbMol-v2 searched each molecule's shapes, conformers and spins. It sought the path from random guesses with the bonds half made, and by drawing the free molecules together, and followed each saddle down on both sides. Isomers of one complex are taken to interconvert freely.", "structures": "The lowest few forms of each molecule and the lowest path's saddles were relaxed in ωB97X-D3(BJ), in def2-TZVP with def2-SVP on C and H. So were that path's intermediates, and the reactants' complex and the deepest one where the potential binds them by over 34 kJ/mol, in one whole spin. That functional also gave the harmonic vibrations (by finite differences), the dipoles, the Mayer bond orders and the Hirshfeld charges, whose free atoms are spherical, spin-restricted Hartree–Fock ones.", "energies": "Single points on those structures in def2-TZVPD, with no counterpoise correction. ωB97M-V is the main method, and each molecule has the spin that is lowest in it. Open shells are unrestricted, and so is a singlet saddle, pair's complex or molecule with a partly filled d shell, where ωB97X-D3(BJ) finds that lower. Those states were tested for stability only in that functional, from which the others start. The d⁰ molecules of Cr, Ru and Os were tested too, unless a doubt says otherwise, but are taken as open shells only where all four functionals prefer that by 8 kJ/mol or more, since exact exchange favours it. Other singlet molecules are restricted and untested. r²SCAN has no exact exchange, and usually puts barriers too low. Spin–orbit coupling is left out, but for the levels of free O, OH and halogen atoms, which are from separate first-order PBE0 runs in our DFT code.", "thermal_terms": "Ideal gases at 1 bar, of rigid rotors with unscaled harmonic vibrations, each in one conformer. The entropy of modes under about 100 cm⁻¹ is damped by Grimme's formula. All the methods share these terms.", "rates": "Transition-state theory from the free reactants over each saddle, with Eckart's tunnelling. That is in series with their meeting, as hard spheres 5 Å across, and with the products' parting, by detailed balance with such a meeting (or for a single product, with its falling apart at kT/h). They're forward rates, in the limit of high pressure, with any complex in a steady state. An error of 10 kJ/mol changes one eightfold at 300 °C. The shared entropies' error can be tenfold too, and isn't in the spread."}, "known_errors": ["Against measurements on small molecules, ωB97M-V missed three of our five marks. Its reaction enthalpies are off by 7 kJ/mol on average (8%) in 27 cases with no transition metal, which passed, and by 20 (24%) in 14 with one, which missed. Its 16 rates of abstraction are off threefold on average, which passed. Its 12 other rates are off twentyfold, and their changes between like cases by 106%, which missed. The worst are its only two of transition metals: Ti(NMe2)4 with NH3 is ten million times too slow, for no known reason, and Fe(CO)4 with H2, which changes spin, 20,000 times too fast. Its 20 activation energies are off by 7 kJ/mol (42%), which missed. In that order CCSD(T), which lacks that Ti case, is off by 6%, 16%, elevenfold, eightfold and 21%. Four more cases have no calculated rate. Nearly all the rates are of silanes and germanes, and none is of Mo, W, Ru, Rh or Ir, nor of an exchange between centres, a silylation, an addition to an oxo or a transfer of O.", "In 47 random cases with a rate, most of them small, a separate search from other random starts gave one over ten times higher in 1 (2%), by 300,000 times, and over ten times lower in 2.", "DFT refines only the potential's lowest saddle for a stage, unless that fails. "], "molecules": {"Ru(PhEt)(chd)": {"spin": "singlet", "reacting_bonds": ["C–H 1.11 Å, order 0.94"], "charges_e": ["Ru +0.32", "C -0.08"], "dipole_D": 2.2, "symmetry_number": 1}, "OH": {"spin": "doublet", "dipole_D": 1.75, "symmetry_number": 1}, "Ru(cyclo[CH2CHCHCHCHCH])(PhEt)": {"spin": "doublet", "charges_e": ["Ru +0.29"], "dipole_D": 1.74, "symmetry_number": 1}, "H2O": {"spin": "singlet", "reacting_bonds": ["O–H 0.96 Å, order 1.00"], "dipole_D": 2.05, "symmetry_number": 2}}, "reaction_enthalpy_at_298_K_kJ_mol": {"ωB97M-V": -134.9, "PW6B95-D3(BJ)": -138.8, "PBE0-D3(BJ)": -129.7, "r²SCAN-D4": -133.9, "range": "9.1 kJ/mol, 7% of their mean size", "signs": "agree"}, "of_which_zero_point_kJ_mol": -3.4, "reaction_entropy_at_298_K_J_mol_K": 17.9, "ωB97M-V_reaction_free_energy_at_1_bar_kJ_mol": {"100 °C": -141.5, "200 °C": -143.3, "300 °C": -145.2, "400 °C": -147.1}, "paths": [{"whole_spin": "doublet", "tries": 224, "path": "The lowest found. A lower one may exist.", "stages": [{"saddle_between": "the reactants' complex and the products' complex, by descents on the potential, whose saddle is like this one", "imaginary_mode_cm-1": "1638i", "enthalpy_over_the_free_reactants_at_298_K_kJ_mol": {"ωB97M-V": -57.9, "PW6B95-D3(BJ)": -63.6, "PBE0-D3(BJ)": -69.1, "r²SCAN-D4": -93.8, "range": "35.9 kJ/mol, 50% of their mean size", "signs": "agree"}, "of_which_zero_point_kJ_mol": -3.0, "entropy_at_298_K_J_mol_K": -149.7, "parting": ["C–H 1.38 Å, order 0.50"], "forming": ["O–H 1.21 Å, order 0.47"], "other_bonds_between_the_two": ["Ru–O 2.12 Å, order 0.47"], "charge_on_the_first_reactants_atoms_e": 0.16, "spin_on_them": 0.92, "structure_Å": "Ru 0.00 0.00 0.00; C 4.56 0.66 -0.64; H 4.45 1.37 -1.47; H 4.77 -0.33 -1.07; H 5.43 0.97 -0.04; C 3.29 0.63 0.22; H 3.43 -0.07 1.06; H 3.09 1.62 0.66; C 2.08 0.20 -0.59; C 1.38 1.15 -1.38; H 1.67 2.20 -1.37; C 0.23 0.73 -2.09; H -0.38 1.48 -2.60; C -0.16 -0.64 -2.15; H -1.06 -0.92 -2.69; C 0.56 -1.60 -1.41; H 0.25 -2.64 -1.40; C 1.67 -1.17 -0.62; H 2.19 -1.90 0.01; C 0.54 -0.21 2.09; H 1.58 -0.54 2.16; C 0.19 1.08 2.63; H 0.99 1.80 2.84; C -1.13 1.38 2.92; H -1.37 2.37 3.32; C -2.20 0.50 2.58; H -3.17 0.71 3.04; H -2.24 0.84 1.24; C -1.87 -0.97 2.34; H -1.91 -1.54 3.29; H -2.63 -1.42 1.68; C -0.48 -1.15 1.73; H -0.16 -2.19 1.63; O -1.98 0.78 0.05; H -1.98 1.68 -0.27"}], "lowest_complexes_found": [{"what": "the reactants' complex", "enthalpy_over_the_free_reactants_at_298_K_kJ_mol": {"ωB97M-V": -146.1, "PW6B95-D3(BJ)": -141.8, "PBE0-D3(BJ)": -138.4, "r²SCAN-D4": -157.0, "range": "18.6 kJ/mol, 13% of their mean size", "signs": "agree"}, "entropy_at_298_K_J_mol_K": -143.9, "parting": ["C–H 1.10 Å, order 0.92"], "forming": ["O–H 2.52 Å, order 0.00"], "other_bonds_between_the_two": ["Ru–O 1.95 Å, order 0.86"], "charge_on_the_first_reactants_atoms_e": 0.32, "spin_on_them": 0.85}]}], "rates": {"°C": [100, 200, 300, 400], "log10_rate_constant_cm3_per_molecule_and_s": {"ωB97M-V": [-9.3, -9.2, -9.3, -9.5], "PW6B95-D3(BJ)": [-9.3, -9.2, -9.2, -9.3], "PBE0-D3(BJ)": [-9.3, -9.2, -9.2, -9.2], "r²SCAN-D4": [-9.3, -9.2, -9.2, -9.1], "range": [0.0, 0.0, 0.1, 0.4]}, "ωB97M-V_log10_chance_per_collision": [0.0, 0.0, -0.1, -0.3], "ωB97M-V_limited_at_300_°C_by": "the reactants' meeting, so this is only a ceiling, and the need to line up can make the real rate far lower", "ωB97M-V_tunnelling_factor_at_the_highest_saddle": [1.0, 1.0, 1.0, 1.0]}, "doubts": ["Some of these results are doubtful; see the notes after them."], "notes_on_the_results": {"doubts": ["On the potential the doublet saddle's descent towards the products stops in a strained form, about 45 kJ/mol over them. The way between the two wasn't sought, so the barrier may be higher.", "Its highest saddle lies below the free reactants in electronic energy, where transition-state theory overstates the rate. No barrier was sought on the way into the complex before it."]}, "run_times": ["search over shapes, conformers and spins, with the learned potential OrbMol-v2, 2 runs (32 to 33 atoms): 222 to 227 s each on 16 vCPUs (AMD EPYC).", "ωB97X-D3(BJ) relaxations and vibrations, and single points in four functionals, in PySCF, 2 runs (32 to 33 atoms): 4,570 to 13,880 s each on 16 vCPUs (AMD EPYC, Intel Xeon).", "search over shapes, conformers and spins, with the learned potential OrbMol-v2, 2 runs (2 to 3 atoms): 9 to 13 s each on 4 vCPUs (Intel Xeon).", "ωB97X-D3(BJ) relaxations and vibrations, and single points in four functionals, in PySCF, 2 runs (2 to 3 atoms): 7 to 18 s each on 4 vCPUs (AMD EPYC).", "search for a reaction's path, with the learned potential OrbMol-v2, 2 runs (35 atoms): 2,057 to 2,499 s each on 16 vCPUs (AMD EPYC).", "ωB97X-D3(BJ) saddle search and vibrations, and single points in four functionals, in PySCF (35 atoms): 10,421 s on 16 vCPUs (AMD EPYC).", "ωB97X-D3(BJ) relaxation of a complex, its vibrations, and single points in four functionals, in PySCF (35 atoms): 10,189 s on 16 vCPUs (AMD EPYC)."]}